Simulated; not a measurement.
{"reaction": "Si(OCH3)4 + Cl → Si(OCH2)(OCH3)3 + HCl", "what": "Abstraction in the gas: Cl takes H from C.", "about": "One reaction of two uncharged molecules in the gas. The first is a precursor for atomic layer or chemical vapour deposition, a fragment of one or the product of its earlier exchanges, and the other a co-reactant, etchant, by-product or radical that it may meet. Such reactions run where doses overlap, and are only analogues of those on a surface. The reaction was listed by rule, so the same pair may react faster in another way, and its molecules may never have been made. Each is taken as a monomer, though some, such as BH3 and many of Al's, dimerise. Formulas show which atoms are joined, and no multiple bonds.", "method": {"program": "PySCF 2.15.1, in Gaussian basis sets with density fitting. Elements beyond Kr have scalar-relativistic core potentials, and lighter ones no relativity.", "search": "The learned potential OrbMol-v2 searched each molecule's shapes, conformers and spins. It sought the path from random guesses with the bonds half made, and by drawing the free molecules together, and followed each saddle down on both sides. Isomers of one complex are taken to interconvert freely.", "structures": "The lowest few forms of each molecule and the lowest path's saddles were relaxed in ωB97X-D3(BJ), in def2-TZVP with def2-SVP on C and H. So were that path's intermediates, and the reactants' complex and the deepest one where the potential binds them by over 34 kJ/mol, in one whole spin. That functional also gave the harmonic vibrations (by finite differences), the dipoles, the Mayer bond orders and the Hirshfeld charges, whose free atoms are spherical, spin-restricted Hartree–Fock ones.", "energies": "Single points on those structures in def2-TZVPD, with no counterpoise correction. ωB97M-V is the main method, and each molecule has the spin that is lowest in it. Open shells are unrestricted, and so is a singlet saddle, pair's complex or molecule with a partly filled d shell, where ωB97X-D3(BJ) finds that lower. Those states were tested for stability only in that functional, from which the others start. The d⁰ molecules of Cr, Ru and Os were tested too, unless a doubt says otherwise, but are taken as open shells only where all four functionals prefer that by 8 kJ/mol or more, since exact exchange favours it. Other singlet molecules are restricted and untested. r²SCAN has no exact exchange, and usually puts barriers too low. Spin–orbit coupling is left out, but for the levels of free O, OH and halogen atoms, which are from separate first-order PBE0 runs in our DFT code.", "thermal_terms": "Ideal gases at 1 bar, of rigid rotors with unscaled harmonic vibrations, each in one conformer. The entropy of modes under about 100 cm⁻¹ is damped by Grimme's formula. All the methods share these terms.", "rates": "Transition-state theory from the free reactants over each saddle, with Eckart's tunnelling. That is in series with their meeting, as hard spheres 5 Å across, and with the products' parting, by detailed balance with such a meeting (or for a single product, with its falling apart at kT/h). They're forward rates, in the limit of high pressure, with any complex in a steady state. An error of 10 kJ/mol changes one eightfold at 300 °C. The shared entropies' error can be tenfold too, and isn't in the spread."}, "known_errors": ["Against measurements on small molecules, ωB97M-V missed three of our five marks. Its reaction enthalpies are off by 7 kJ/mol on average (8%) in 27 cases with no transition metal, which passed, and by 20 (24%) in 14 with one, which missed. Its 16 rates of abstraction are off threefold on average, which passed. Its 12 other rates are off twentyfold, and their changes between like cases by 106%, which missed. The worst are its only two of transition metals: Ti(NMe2)4 with NH3 is ten million times too slow, for no known reason, and Fe(CO)4 with H2, which changes spin, 20,000 times too fast. Its 20 activation energies are off by 7 kJ/mol (42%), which missed. In that order CCSD(T), which lacks that Ti case, is off by 6%, 16%, elevenfold, eightfold and 21%. Four more cases have no calculated rate. Nearly all the rates are of silanes and germanes, and none is of Mo, W, Ru, Rh or Ir, nor of an exchange between centres, a silylation, an addition to an oxo or a transfer of O.", "In 47 random cases with a rate, most of them small, a separate search from other random starts gave one over ten times higher in 1 (2%), by 300,000 times, and over ten times lower in 2.", "DFT refines only the potential's lowest saddle for a stage, unless that fails. "], "molecules": {"Si(OCH3)4": {"spin": "singlet", "reacting_bonds": ["C–H 1.10 Å, order 0.97"], "charges_e": ["C -0.02"], "dipole_D": 0.01, "symmetry_number": 2}, "Cl": {"spin": "doublet", "dipole_D": 0.0, "symmetry_number": 1}, "Si(OCH2)(OCH3)3": {"spin": "doublet", "dipole_D": 0.92, "symmetry_number": 1}, "HCl": {"spin": "singlet", "reacting_bonds": ["Cl–H 1.28 Å, order 0.99"], "charges_e": ["Cl -0.13"], "dipole_D": 1.26, "symmetry_number": 1}}, "reaction_enthalpy_at_298_K_kJ_mol": {"ωB97M-V": -27.1, "PW6B95-D3(BJ)": -28.4, "PBE0-D3(BJ)": -32.5, "r²SCAN-D4": -42.4, "range": "15.3 kJ/mol, 47% of their mean size", "signs": "agree"}, "of_which_zero_point_kJ_mol": -19.8, "reaction_entropy_at_298_K_J_mol_K": 37.4, "ωB97M-V_reaction_free_energy_at_1_bar_kJ_mol": {"100 °C": -41.4, "200 °C": -45.7, "300 °C": -50.2, "400 °C": -54.9}, "paths": [{"whole_spin": "doublet", "tries": 88, "path": "The lowest found. A lower one may exist.", "stages": [{"no_barrier": "On the potential the free reactants can fall together into the products' complex with no barrier. ωB97X-D3(BJ) single points at 20 places on that approach, from +1 to -29 kJ/mol over those molecules in their lowest spins, show none over 4 kJ/mol, though one between two of them wouldn't show, and that functional and basis tend to bind more than ωB97M-V does."}], "lowest_complexes_found": [{"what": "the reactants' complex", "enthalpy_over_the_free_reactants_at_298_K_kJ_mol": {"ωB97M-V": -26.6, "PW6B95-D3(BJ)": -32.7, "PBE0-D3(BJ)": -31.8, "r²SCAN-D4": -42.9, "range": "16.3 kJ/mol, 49% of their mean size", "signs": "agree"}, "entropy_at_298_K_J_mol_K": -105.9, "parting": ["C–H 1.10 Å, order 0.97"], "forming": ["Cl–H 3.04 Å, order 0.00"], "other_bonds_between_the_two": ["O–Cl 2.42 Å, order 0.22"], "charge_on_the_first_reactants_atoms_e": 0.08, "spin_on_them": 0.19}]}], "rates": {"no_saddle": "The methods enter only by the reaction's free energy, so their agreement says nothing of the rate's error.", "°C": [100, 200, 300, 400], "log10_rate_constant_cm3_per_molecule_and_s": {"hard spheres": [-9.4, -9.3, -9.3, -9.3]}, "ωB97M-V_log10_chance_per_collision": [0.0, 0.0, 0.0, 0.0], "ωB97M-V_limited_at_300_°C_by": "the reactants' meeting, so this is only a ceiling, and the need to line up can make the real rate far lower"}, "run_times": ["search over shapes, conformers and spins, with the learned potential OrbMol-v2, 3 runs (2 to 21 atoms): 10 to 131 s each on 4 vCPUs (AMD EPYC).", "ωB97X-D3(BJ) relaxations and vibrations, and single points in four functionals, in PySCF, 2 runs (20 to 21 atoms): 1,217 to 2,767 s each on 8 vCPUs (AMD EPYC).", "ωB97X-D3(BJ) relaxations and vibrations, and single points in four functionals, in PySCF, 2 runs (1 to 2 atoms): 4 to 8 s each on 4 vCPUs (AMD EPYC).", "search for a reaction's path, with the learned potential OrbMol-v2 (22 atoms): 848 s on 16 vCPUs (AMD EPYC).", "ωB97X-D3(BJ) single points along a path, in PySCF (22 atoms): 1,555 s on 16 vCPUs (AMD EPYC).", "ωB97X-D3(BJ) relaxation of a complex, its vibrations, and single points in four functionals, in PySCF (22 atoms): 2,402 s on 16 vCPUs (AMD EPYC)."]}